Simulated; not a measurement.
{"formula": "Sc3Ru2Ge3", "space_group": "Cmcm", "property": "plasma frequency and Fermi velocity", "method": {"name": "r²SCAN", "program": "The DFT code and BoltzTraP2 26.3.1", "known_error": "In our tests on 28 metals, its plasma frequencies missed the measured ones by 13% in the median and were mostly too high, most of all in the magnets Fe and FeSn, at 1.7 and 2.6 times the measured."}, "notes": ["BoltzTraP2 interpolated the bands from 363 irreducible k-points. The sums over the Fermi surface are at 300 K, without spin–orbit coupling. The plasma frequency is Drude's, unscreened. All electrons are taken to have one mean free path λ, which isn't calculated. Correlations that make electrons heavier are left out."], "structure": {"cell": {"a": 4.128, "b": 10.341, "c": 13.252}, "sites": [["Sc", "4c", 0, 0.1527, 0.25], ["Sc", "8f", 0, 0.422, 0.113], ["Ru", "8f", 0, 0.2856, 0.5838], ["Ge", "4c", 0, 0.8429, 0.25], ["Ge", "8f", 0, 0.1109, 0.0429]], "relaxed_in": "r²SCAN", "starting_structure": "a guess, made by putting other elements into another crystal's structure, and relaxing or resizing it with learned potentials"}, "values": {"plasma_frequency_eV": 2.18, "rms_fermi_velocity_1e5_m_per_s": 2.94, "resistivity_times_mean_free_path_1e-16_ohm_m2": 32.2, "lowest_plasma_frequency_eV": 1.53, "highest_plasma_frequency_eV": 2.85, "resistivity_times_mean_free_path_along_best_axis_1e-16_ohm_m2": 20.0, "resistivity_times_mean_free_path_along_worst_axis_1e-16_ohm_m2": 58.6}, "ground_state": {"method": "r²SCAN", "program": "dft", "energy_above_hull_meV_per_atom": 48, "magnetic_order": "none"}, "notes_on_the_results": {"notes": ["The plasma frequency is 2.85 eV along a, 1.96 along b and 1.53 along c, with a root mean square of 2.18. On their own k-mesh, these sums have 0.37 states per eV and atom at the Fermi level.", "The resistivity times λ is 20.0 × 10⁻¹⁶ Ω m² along a, 38.4 along b and 58.6 along c, with a harmonic mean of 32.2."]}, "run_times": {"this_property": ["r²SCAN single point with band energies, 5 runs (16 atoms, 160 k-points): from 19 s (bands at 60 k-points) to 75 s (bands at 320 k-points) on 16 vCPUs, summing to 3.4 min.", "BoltzTraP2, band interpolation and Boltzmann transport, 3 runs (16 atoms, 10 bands): from 2 s (147 irreducible k-points) to 3 s (363 irreducible k-points) on 4 vCPUs (AMD EPYC), summing to 8 s.", "Together these used 55 vCPU-minutes."]}}